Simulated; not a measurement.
{"property": "segregation of a dopant, solute or vacancy to a planar fault", "host": "Au", "host_structure": "fcc", "fault": "top of the slip by 1/6[1 1 -2] on (1 1 1)", "guest": "P on a site of Au", "series": ["Guests on sites of Au at the top of the slip by 1/6[1 1 -2] on (1 1 1) in fcc Au"], "definition": "A segregation energy is that of the cell with the guest at a site, less that with it at the reference, 10.8 Å from the fault's middle. A negative one means that the fault binds the guest. The crystal has slipped by 0.55 of the vector, where its energy is highest, so a negative one lowers the barrier to slip.", "method": "r²SCAN, with plane waves and PAW, in a fixed periodic cell of 108 sites, in which the faults lie 22 Å apart and the guest 10.1 Å from its images. The learned potential PET-MAD, which knows no charge, relaxed 15 starts, with the guest or its neighbours pushed off each site. r²SCAN relaxed every atom, from each ideal site and from a form off it, keeping each start's symmetry, with each atomic plane's centre held sideways. The plane waves faded out smoothly about a cutoff of 420 eV, with Gaussian smearing of 0.2 eV, and energies are taken to zero width. It was relaxed on 4×4×1 k-points, and its energy is on 6×6×2. The DFT code's search for lower electronic states ran on each final structure, on the coarser mesh, and included magnetic ones. PBEsol and RPBE repeated the main sites as single points on r²SCAN's structures, at 330 and 330 eV. The structures were scaled by 0.990 for PBEsol and 1.018 for RPBE, which brings the pure host to that functional's own volume. There is no spin–orbit coupling, and no vibration or temperature. Neighbours are listed out to 3.56 Å, or to 1.22 times the nearest one's distance if that is more.", "known_errors": "These segregation energies haven't been checked against measurements. Wider or longer cells, or denser k-meshes, moved the energies of ten substitutional solutes in nonmagnetic elemental metals by 0.005 eV (5%) on average, and at most by 0.02. Larger cells weren't tried in compounds. A search with three times the starts and no symmetry changed one of 13 cases drawn at random, none of them an interstitial, by over 0.01 eV. That was Ni in TiN, by 0.06, which can leave its site in several directions. A metal's expansion is an estimate, corrected by the finer mesh's stress and a guessed stiffness, and can differ by 0.05 Å from its relaxed structure's.", "doubts": ["Some of these results are doubtful; see the notes after them."], "segregation_energy_on_the_site_nearest_the_fault's_middle_eV": {"r2SCAN": -0.095, "PBEsol": -0.06, "RPBE": -0.082}, "agreement": "The methods agree on the sign. They span 0.035, or 44% of their mean size.", "sites": [{"height_ang": -1.23, "segregation_energy_eV": {"r2SCAN": -0.095, "PBEsol": -0.06, "RPBE": -0.082}, "r2SCAN": {"without_the_guest": {"neighbours_ang": "2 Au at 2.857, 6 Au at 2.916, 3 Au at 2.924, 1 Au at 3.462", "bader_charge_e": 0.0}, "neighbours_ang": "2 Au at 2.510, 1 Au at 2.524, 1 Au at 2.529, 1 Au at 2.699, 1 Au at 3.015, 1 Au at 3.038, 1 Au at 3.121, 1 Au at 3.523, 1 Au at 3.533, 1 Au at 3.546, 1 Au at 3.552", "move_off_the_site_ang": 0.81, "bader_charge_e": 0.08, "segregation_on_the_coarser_mesh_eV": -0.137}}, {"height_ang": -3.62, "segregation_energy_eV": {"r2SCAN": -0.033, "PBEsol": -0.026, "RPBE": -0.028}, "r2SCAN": {"without_the_guest": {"neighbours_ang": "9 Au at 2.916, 3 Au at 2.924", "bader_charge_e": 0.0}, "neighbours_ang": "2 Au at 2.513, 2 Au at 2.567, 1 Au at 2.835, 2 Au at 2.983, 1 Au at 3.140, 2 Au at 3.353, 2 Au at 3.441", "move_off_the_site_ang": 0.65, "bader_charge_e": 0.08, "segregation_on_the_coarser_mesh_eV": -0.057}}, {"height_ang": -6.0, "segregation_energy_eV": {"r2SCAN": 0.007}, "r2SCAN": {"without_the_guest": {"neighbours_ang": "12 Au at 2.916", "bader_charge_e": 0.0}, "neighbours_ang": "1 Au at 2.460, 1 Au at 2.605, 1 Au at 2.636, 1 Au at 2.669, 1 Au at 2.700, 1 Au at 2.885, 1 Au at 3.042, 2 Au at 3.235, 1 Au at 3.292, 1 Au at 3.302, 1 Au at 3.486", "move_off_the_site_ang": 0.6, "bader_charge_e": 0.07, "segregation_on_the_coarser_mesh_eV": 0.001}}, {"height_ang": -8.38, "segregation_energy_eV": {"r2SCAN": 0.002}, "r2SCAN": {"without_the_guest": {"neighbours_ang": "12 Au at 2.916", "bader_charge_e": 0.0}, "neighbours_ang": "1 Au at 2.512, 1 Au at 2.520, 2 Au at 2.599, 1 Au at 2.805, 1 Au at 2.967, 1 Au at 2.992, 1 Au at 3.152, 1 Au at 3.301, 1 Au at 3.311, 1 Au at 3.409, 1 Au at 3.419", "move_off_the_site_ang": 0.61, "bader_charge_e": 0.07, "segregation_on_the_coarser_mesh_eV": -0.011}}, {"height_ang": -10.76, "role": "the reference", "stands_at_eV": 0.0, "r2SCAN": {"without_the_guest": {"neighbours_ang": "12 Au at 2.917", "bader_charge_e": 0.0}, "neighbours_ang": "1 Au at 2.483, 1 Au at 2.565, 1 Au at 2.576, 1 Au at 2.700, 1 Au at 2.767, 1 Au at 2.806, 1 Au at 3.126, 1 Au at 3.179, 1 Au at 3.212, 1 Au at 3.335, 1 Au at 3.360, 1 Au at 3.458", "move_off_the_site_ang": 0.61, "bader_charge_e": 0.07}}], "change_in_the_fault's_energy_for_each_percent_of_those_sites_mJ_per_m2": {"about": "It's an estimate for dilute guests spread at random, with no segregation. One part sums the energies on the 6 atomic planes of Au nearest the fault, and is uncertain by about 0.7, from the reference alone. The other is from the fault's own stress, as each per cent changes the lattice by +0.033%, taken as alike along all axes.", "r2SCAN": -4.5, "its_parts": {"from_the_sites": -5.3, "from_the_lattice": 0.8}}, "relaxation_volume_at_the_reference_from_the_cell's_pressure_r2SCAN_ang3": 1.7, "clean_fault_r2SCAN": {"energy_mJ_per_m2": 76.1, "expansion_along_the_normal_ang": 0.09, "volume_for_each_site_ang3": 17.62}, "perfect_crystal_r2SCAN": {"space_group": "Fm-3m (225)", "unstrained_cell_to_which_the_indices_refer": {"a_ang": 4.124, "b_ang": 4.124, "c_ang": 4.124, "alpha": 90.0, "beta": 90.0, "gamma": 90.0}, "bulk_modulus_at_fixed_shape_and_sites_GPa": 154}, "structures_r2SCAN": {"about": "The atoms are those nearest the guest, in Å from it, with z along the fault's normal.", "cell_ang": [[8.749, -5.051, 0.0], [0.0, 10.103, 0.0], [0.802, 0.463, 21.524]], "at_a_height_of_-1.23_ang": ["P 0.000 0.000 0.000", "Au -0.938 -2.258 -0.557", "Au -2.426 0.337 -0.559", "Au 1.362 -0.912 1.920", "Au -0.120 1.649 1.914", "Au -1.615 -0.921 1.957", "Au 2.042 -2.146 -0.566", "Au -0.847 2.862 -0.566", "Au -0.922 -0.522 -2.936", "Au 3.462 0.337 -0.558", "Au 2.014 2.848 -0.557", "Au 1.960 -0.511 -2.910", "Au 0.528 1.971 -2.908", "Au 2.810 1.635 1.905", "Au -0.143 -3.461 1.926", "Au -3.078 1.624 1.925", "Au 0.529 -3.044 -2.935", "Au -2.381 1.997 -2.935", "Au -0.137 -0.067 4.318", "Au -3.861 -2.216 -0.543", "Au 4.231 -0.911 1.908", "Au 1.314 4.135 1.909", "Au 0.612 -4.706 -0.543", "Au -3.781 2.899 -0.543", "Au 2.759 -3.448 1.907", "Au -1.616 4.130 1.907", "Au -2.411 -3.062 -2.945", "Au -3.865 -0.541 -2.944", "Au 3.416 1.983 -2.935", "Au 2.781 -0.072 4.303"], "at_the_reference": ["P 0.000 0.000 0.000", "Au 1.365 -0.513 -2.010", "Au -1.621 -0.494 -1.926", "Au 1.306 -2.167 0.486", "Au -1.594 -2.123 0.494", "Au -0.141 2.045 -1.859", "Au 2.734 0.398 0.490", "Au -3.061 0.395 0.497", "Au -0.136 -1.318 2.890", "Au 1.302 2.892 0.503", "Au -1.601 2.883 0.501", "Au 1.301 1.191 2.859", "Au -1.579 1.185 2.839", "Au -0.151 -3.051 -1.947", "Au 2.773 2.062 -1.911", "Au -3.057 2.053 -1.897", "Au 2.772 -1.321 2.865", "Au -3.050 -1.316 2.865", "Au 2.784 -3.025 -1.918", "Au -0.148 -1.341 -4.333", "Au 1.314 1.211 -4.316", "Au 4.240 -0.472 -1.904", "Au -0.145 3.703 2.861", "Au -3.066 -3.015 -1.908", "Au -0.160 -4.692 0.477", "Au -1.592 1.200 -4.288", "Au 4.232 -2.128 0.475", "Au 1.315 -3.864 2.867", "Au -1.596 -3.855 2.855", "Au -1.605 4.558 -1.891"]}, "notes_on_the_results": {"doubts": ["The guest lies 0.61 Å off its site at the reference, and not every direction was tried at each site. "]}, "run_times": ["r²SCAN relaxation of the perfect crystal, in the DFT code (1 atoms): 12 s on 8 vCPUs (AMD EPYC).", "r²SCAN single points of the perfect crystal, in the DFT code (9 atoms): 137 s on 8 vCPUs (AMD EPYC).", "r²SCAN relaxations and single points along a slip, in the DFT code, 2 runs (9 atoms): 99 to 1,285 s each on 16 vCPUs (AMD EPYC).", "a search of a guest's sites and forms on the learned potential PET-MAD (108 atoms): 43 s on 16 vCPUs (Intel Xeon).", "r²SCAN runs of the wide cell without a guest, in the DFT code, 2 runs (108 atoms): 206 to 742 s each on 16 vCPUs (AMD EPYC, Intel Xeon Platinum 8488C).", "r²SCAN relaxation and single point of a guest at one site, in the DFT code, 10 runs (108 atoms): 1,810 to 3,798 s each on 16 vCPUs (AMD EPYC 9755, Intel Xeon, Intel Xeon 6975P-C).", "PBEsol search for the perfect crystal's volume, in the DFT code (1 atoms): 5 s on 8 vCPUs (AMD EPYC).", "PBEsol single points on r²SCAN's structures, in the DFT code, 3 runs (108 atoms): 502 to 1,412 s each on 16 vCPUs (AMD EPYC, AMD EPYC 9755, Intel Xeon).", "RPBE search for the perfect crystal's volume, in the DFT code (1 atoms): 5 s on 8 vCPUs (AMD EPYC).", "RPBE single points on r²SCAN's structures, in the DFT code, 3 runs (108 atoms): 474 to 605 s each on 16 vCPUs (AMD EPYC, Intel Xeon 6975P-C)."]}